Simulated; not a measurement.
{"reaction": "SiH2Cl2 + Si(CH3)3(N(CH3)2) → SiHCl2N(CH3)2 + SiH(CH3)3", "what": "Exchange of ligands in the gas: H on Si changes places with N(CH3)2 on the Si of Si(CH3)3(N(CH3)2).", "about": "One reaction of two uncharged molecules in the gas. The first is a precursor for atomic layer or chemical vapour deposition, a fragment of one or the product of its earlier exchanges, and the other a co-reactant, etchant, by-product or radical that it may meet. Such reactions run where doses overlap, and are only analogues of those on a surface. The reaction was listed by rule, so the same pair may react faster in another way, and its molecules may never have been made. Each is taken as a monomer, though some, such as BH3 and many of Al's, dimerise. Formulas show which atoms are joined, and no multiple bonds.", "method": {"program": "PySCF 2.15.1, in Gaussian basis sets with density fitting. Elements beyond Kr have scalar-relativistic core potentials, and lighter ones no relativity.", "search": "The learned potential OrbMol-v2 searched each molecule's shapes, conformers and spins. It sought the path from random guesses with the bonds half made, and by drawing the free molecules together, and followed each saddle down on both sides. Isomers of one complex are taken to interconvert freely.", "structures": "The lowest few forms of each molecule and the lowest path's saddles were relaxed in ωB97X-D3(BJ), in def2-TZVP with def2-SVP on C and H. So were that path's intermediates, and the reactants' complex and the deepest one where the potential binds them by over 34 kJ/mol, in one whole spin. That functional also gave the harmonic vibrations (by finite differences), the dipoles, the Mayer bond orders and the Hirshfeld charges, whose free atoms are spherical, spin-restricted Hartree–Fock ones.", "energies": "Single points on those structures in def2-TZVPD, with no counterpoise correction. ωB97M-V is the main method, and each molecule has the spin that is lowest in it. Open shells are unrestricted, and so is a singlet saddle, pair's complex or molecule with a partly filled d shell, where ωB97X-D3(BJ) finds that lower. Those states were tested for stability only in that functional, from which the others start. The d⁰ molecules of Cr, Ru and Os were tested too, unless a doubt says otherwise, but are taken as open shells only where all four functionals prefer that by 8 kJ/mol or more, since exact exchange favours it. Other singlet molecules are restricted and untested. r²SCAN has no exact exchange, and usually puts barriers too low. Spin–orbit coupling is left out, but for the levels of free O, OH and halogen atoms, which are from separate first-order PBE0 runs in our DFT code.", "CCSD(T)": "On restricted Hartree–Fock orbitals with a frozen core, in def2-TZVPP, plus MP2's change on going to def2-QZVPP. It isn't extrapolated to a complete basis. Transition metals' outer s and p shells, and the d shells of Ga to Br and In to I, are correlated in these valence bases with no counterpoise correction, which overbinds their saddles and complexes (by up to 26 kJ/mol, or 39%, in a few tests in MP2).", "thermal_terms": "Ideal gases at 1 bar, of rigid rotors with unscaled harmonic vibrations, each in one conformer. The entropy of modes under about 100 cm⁻¹ is damped by Grimme's formula. All the methods share these terms.", "rates": "Transition-state theory from the free reactants over each saddle, with Eckart's tunnelling. That is in series with their meeting, as hard spheres 5 Å across, and with the products' parting, by detailed balance with such a meeting (or for a single product, with its falling apart at kT/h). They're forward rates, in the limit of high pressure, with any complex in a steady state. An error of 10 kJ/mol changes one eightfold at 300 °C. The shared entropies' error can be tenfold too, and isn't in the spread."}, "known_errors": ["Against measurements on small molecules, ωB97M-V missed three of our five marks. Its reaction enthalpies are off by 7 kJ/mol on average (8%) in 27 cases with no transition metal, which passed, and by 20 (24%) in 14 with one, which missed. Its 16 rates of abstraction are off threefold on average, which passed. Its 12 other rates are off twentyfold, and their changes between like cases by 106%, which missed. The worst are its only two of transition metals: Ti(NMe2)4 with NH3 is ten million times too slow, for no known reason, and Fe(CO)4 with H2, which changes spin, 20,000 times too fast. Its 20 activation energies are off by 7 kJ/mol (42%), which missed. In that order CCSD(T), which lacks that Ti case, is off by 6%, 16%, elevenfold, eightfold and 21%. Four more cases have no calculated rate. Nearly all the rates are of silanes and germanes, and none is of Mo, W, Ru, Rh or Ir, nor of an exchange between centres, a silylation, an addition to an oxo or a transfer of O.", "In 47 random cases with a rate, most of them small, a separate search from other random starts gave one over ten times higher in 1 (2%), by 300,000 times, and over ten times lower in 2.", "DFT refines only the potential's lowest saddle for a stage, unless that fails. "], "molecules": {"SiH2Cl2": {"spin": "singlet", "reacting_bonds": ["Si–H 1.47 Å, order 0.94"], "charges_e": ["Si +0.35"], "dipole_D": 1.23, "symmetry_number": 2}, "Si(CH3)3(N(CH3)2)": {"spin": "singlet", "reacting_bonds": ["Si–N 1.74 Å, order 1.07"], "charges_e": ["Si +0.41"], "dipole_D": 0.31, "symmetry_number": 1}, "SiHCl2N(CH3)2": {"spin": "singlet", "reacting_bonds": ["Si–N 1.69 Å, order 1.24"], "charges_e": ["Si +0.37"], "dipole_D": 2.58, "symmetry_number": 1}, "SiH(CH3)3": {"spin": "singlet", "reacting_bonds": ["Si–H 1.49 Å, order 0.94"], "charges_e": ["Si +0.36"], "dipole_D": 0.64, "symmetry_number": 3}}, "reaction_enthalpy_at_298_K_kJ_mol": {"ωB97M-V": -20.1, "PW6B95-D3(BJ)": -22.3, "PBE0-D3(BJ)": -21.9, "r²SCAN-D4": -21.5, "CCSD(T)": -19.7, "range": "2.6 kJ/mol, 12% of their mean size", "signs": "agree"}, "of_which_zero_point_kJ_mol": 1.5, "reaction_entropy_at_298_K_J_mol_K": 2.7, "ωB97M-V_reaction_free_energy_at_1_bar_kJ_mol": {"100 °C": -21.0, "200 °C": -21.2, "300 °C": -21.4, "400 °C": -21.5}, "paths": [{"whole_spin": "singlet", "tries": 128, "path": "The lowest found. A lower one may exist.", "stages": [{"saddle_between": "the reactants' complex and the products' complex, by descents on the potential, whose saddle is like this one", "imaginary_mode_cm-1": "173i", "enthalpy_over_the_free_reactants_at_298_K_kJ_mol": {"ωB97M-V": 90.5, "PW6B95-D3(BJ)": 82.9, "PBE0-D3(BJ)": 80.1, "r²SCAN-D4": 84.9, "range": "10.4 kJ/mol, 12% of their mean size", "signs": "agree"}, "of_which_zero_point_kJ_mol": 10.8, "entropy_at_298_K_J_mol_K": -208.7, "parting": ["Si–H 1.71 Å, order 0.40", "Si–N 2.10 Å, order 0.51"], "forming": ["Si–N 1.81 Å, order 0.85", "Si–H 1.65 Å, order 0.51"], "other_bonds_between_the_two": ["Si–Si 2.80 Å, order 0.20"], "charge_on_the_first_reactants_atoms_e": -0.16, "structure_Å": "Cl 0.00 0.00 0.00; Si 1.59 -0.14 -1.31; H 1.90 -1.59 -0.45; H 2.93 0.30 -0.88; Cl 1.10 1.56 -2.49; C 0.16 -1.85 -2.83; H -0.24 -2.26 -1.89; H 0.14 -2.64 -3.59; H -0.49 -1.02 -3.15; N 1.55 -1.38 -2.63; C 2.15 -1.01 -3.92; H 1.46 -0.37 -4.50; H 3.08 -0.46 -3.76; H 2.37 -1.92 -4.49; Si 2.54 -2.78 -1.40; C 4.30 -2.20 -1.63; H 4.95 -3.09 -1.55; H 4.51 -1.73 -2.60; H 4.61 -1.51 -0.83; C 2.46 -3.78 0.20; H 1.41 -4.02 0.46; H 3.00 -4.74 0.11; H 2.88 -3.22 1.05; C 2.15 -4.16 -2.63; H 2.21 -3.89 -3.70; H 2.89 -4.96 -2.45; H 1.16 -4.61 -2.44"}], "lowest_complexes_found": [{"what": "the reactants' complex", "enthalpy_over_the_free_reactants_at_298_K_kJ_mol": {"ωB97M-V": -23.2, "PW6B95-D3(BJ)": -23.2, "PBE0-D3(BJ)": -21.7, "r²SCAN-D4": -17.5, "range": "5.7 kJ/mol, 27% of their mean size", "signs": "agree"}, "entropy_at_298_K_J_mol_K": -193.5, "parting": ["Si–H 1.47 Å, order 0.93", "Si–N 1.80 Å, order 0.84"], "forming": ["Si–N 2.32 Å, order 0.34", "Si–H 3.26 Å, order 0.00"], "charge_on_the_first_reactants_atoms_e": -0.19}]}], "rates": {"°C": [100, 200, 300, 400], "log10_rate_constant_cm3_per_molecule_and_s": {"ωB97M-V": [-30.0, -27.1, -25.3, -23.9], "PW6B95-D3(BJ)": [-28.9, -26.3, -24.6, -23.3], "PBE0-D3(BJ)": [-28.5, -26.0, -24.3, -23.1], "r²SCAN-D4": [-29.2, -26.5, -24.8, -23.5], "range": [1.5, 1.1, 1.0, 0.8]}, "ωB97M-V_log10_chance_per_collision": [-20.5, -17.7, -15.8, -14.5], "ωB97M-V_limited_at_300_°C_by": "a saddle", "ωB97M-V_tunnelling_factor_at_the_highest_saddle": [1.0, 1.0, 1.0, 1.0]}, "doubts": ["Some of these results are doubtful; see the notes after them."], "notes_on_the_results": {"doubts": ["On the potential the singlet saddle's descent towards the reactants stops in a strained form, about 35 kJ/mol over them. The way between the two wasn't sought, so the barrier may be higher."]}, "run_times": ["search over shapes, conformers and spins, with the learned potential OrbMol-v2, 4 runs (5 to 22 atoms): 13 to 74 s each on 4 vCPUs (AMD EPYC, Intel Xeon).", "ωB97X-D3(BJ) relaxations and vibrations, and single points in four functionals, in PySCF, 2 runs (5 to 14 atoms): 66 to 213 s each on 4 vCPUs (AMD EPYC).", "ωB97X-D3(BJ) relaxations and vibrations, and single points in four functionals, in PySCF, 2 runs (13 to 22 atoms): 330 to 660 s each on 8 vCPUs (AMD EPYC).", "search for a reaction's path, with the learned potential OrbMol-v2, 2 runs (27 atoms): 710 to 947 s each on 16 vCPUs (AMD EPYC, Intel Xeon).", "ωB97X-D3(BJ) saddle search and vibrations, and single points in four functionals, in PySCF (27 atoms): 2,156 s on 16 vCPUs (AMD EPYC).", "ωB97X-D3(BJ) relaxation of a complex, its vibrations, and single points in four functionals, in PySCF (27 atoms): 2,179 s on 16 vCPUs (AMD EPYC).", "CCSD(T) in a triple-zeta basis, and MP2 in that and a quadruple-zeta one, in PySCF (5 atoms): 63 s on 4 vCPUs (AMD EPYC).", "CCSD(T) in a triple-zeta basis, and MP2 in that and a quadruple-zeta one, in PySCF (22 atoms): 2,165 s on 32 vCPUs (AMD EPYC).", "CCSD(T) in a triple-zeta basis, and MP2 in that and a quadruple-zeta one, in PySCF (13 atoms): 869 s on 16 vCPUs (Intel Xeon).", "CCSD(T) in a triple-zeta basis, and MP2 in that and a quadruple-zeta one, in PySCF (14 atoms): 525 s on 8 vCPUs (Intel Xeon)."]}